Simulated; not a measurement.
{"material": "Fm-3m Co(110) on R3m GeTe(11-20)", "family": "metals on semiconductors and insulators", "design": {"substrate": "GeTe", "film": "Co Fm-3m", "fit": 1}, "method": "One abrupt interface between two stoichiometric slabs in vacuum, at 0 K, with the film strained to the substrate. Indices are on the axes of each space group's standard setting. Each crystal was relaxed beforehand in r²SCAN+rVV10 in VASP. The learned potential PET-MAD ranked its faces and endings, and with D3 chose the arrangement, and but for magnetic metals and some other magnets set the film's thinning and inner displacements and each slab's far face, which DFT holds as they are. r²SCAN+rVV10 in our DFT code (PAW, 480 eV, dipole correction) relaxed up to 6 Å on each side of the interface, and the same atoms of each slab alone, for up to three pairs of endings. The values are those of the pair with the highest work of separation less the cost of its two cuts, which is the potential's less what the bare slabs gain in DFT. Band edges are those of the unstrained bulk crystals in HSE06, plus any spin–orbit shift, lined up by the atoms' potentials in each slab's middle, and followed to the interface along any field there. The spin–orbit shifts of GeTe are HSE06's own, on that build. They're how far the whole zone's edges move, against the mean potential, when the coupling is turned on.", "check_against_measurements": {"summary": "The barriers were compared with published measurements on 249 pairs, whatever face was measured and with a pair's two barriers related by its measured gap, and were 0.45 eV off for electrons and 0.53 for holes (root mean square), with the largest misses on wide gaps. Their differences between two substrates under one metal beat predicting none, though for electrons only narrowly without the gaps of over 5 eV, but those between two metals on one substrate didn't: they were 0.44 eV off against 0.38, though 70% of those measured at 0.2 eV or more had the right sign. The works were compared with those of 62 pairs, mostly from liquid drops on ceramics or glass and then raised by 28% (the median by which the solid metals' calculated surface energies exceed their liquids' measured surface tensions), and were 0.76 J/m² too high on average, most of all on nitrides, SiC and diamond, and their differences were worse than predicting none (1.04 against 0.54 J/m²). The dipole is unchecked. Where two metals' barriers were calculated to differ by 0.65 eV or more, the measured difference was typically a third of that, so a ranking of metals is the calculation's, and may not hold in real contacts. The 25 electron barriers that were calculated at 0.6 eV or less, with 1.5 eV or more for holes, were 0.5 eV too low on average. About a fifth of the library was added after this comparison: most of its magnets, ordered alloys and semimetals, every crystal of over 24 atoms, and those with Pr, Nd or a noble gas. Eleven electron barriers with those metals, seven of them Cr's, were then 0.77 eV off, or 0.43 without Cr on BN, which was 2.2 eV too low. Three more were stopped unfinished.", "properties": {"electron barrier": {"bar": "missed, with an error in a change of substrate of 0.63 eV, against a bar of 0.40 and 1.31 for predicting no change", "least_change_taken_as_resolved": "0.65 eV"}, "hole barrier": {"bar": "missed, with an error in a change of substrate of 0.80 eV, against a bar of 0.40 and 1.71 for predicting no change", "least_change_taken_as_resolved": "0.8 eV"}}, "failed": {"a barrier's change between two metals on one substrate": "an error of 0.44 eV, against a bar of 0.40 and 0.38 for predicting no change", "work of separation": "an error in a change of 1.04 J/m², against a bar of 0.45 and 0.54 for predicting no change"}}, "known_limit": "Against measurements of liquid metals on crystals with a gap, this method's works of separation did worse than predicting no change. They are those of ideal, clean faces, and can be many times the measured ones, above all on diamond, SiC and nitrides. Our DFT code often warns that a k-mesh, which is shifted off Γ, lacks the crystal's symmetry. For 107 bulk crystals with that warning, the HSE06 gaps were within 0.1 eV of VASP's. Its effect on the slabs is untested.", "warnings": ["Nothing tests how far the two crystals would react in time, or whether this interface could be grown. Other faces, endings or oxygen contents can give very different values."], "caution": "Some of these results are doubtful; see the notes after them.", "substrate": {"formula": "GeTe", "space_group": "R3m", "lattice_lengths_A": [4.177, 4.177, 10.751], "face": "(11-20)", "cells_in_the_ending": 1, "outer_planes_before_relaxing": "GeTe, GeTe at 2.1 Å", "on_the_relaxed_bare_face": "each element's outermost atom lies at a depth of 0.0 Å for Te and 0.2 Å for Ge", "hse06_gap_eV": 0.6, "r2scan_rvv10_gap_without_spin_orbit_coupling_eV": 0.55, "spin_orbit_coupling_included": true, "bare_ionisation_energy_eV": 4.68, "bare_electron_affinity_eV": 4.08}, "film": {"formula": "Co", "space_group": "Fm-3m", "lattice_lengths_A": [3.502, 3.502, 3.502], "face": "(110)", "cells_in_the_ending": 1, "outer_planes_before_relaxing": "Co, Co at 1.2 Å, Co at 2.5 Å", "note": "The lattice lengths are the unstrained crystal's, and the bare levels the strained film's.", "bare_work_function_eV": 4.54}, "fit": "3 cells of Co(110) on 1 of GeTe(11-20), with [1-1-2] along [1-10-1], in 25.9 Å² and 52 atoms; the film is strained by +2.3% and −2.6% in the plane and +0.2% along its normal", "values": {"electron_barrier_eV": 0.36, "hole_barrier_eV": 0.24, "work_of_separation_J_per_m2": 2.56, "shortest_distance_across_A": 2.3, "interface_dipole_eV": 0.1}, "standard_errors": {}, "definitions": {"electron_barrier_eV": "The substrate's conduction edge less the Fermi level.", "hole_barrier_eV": "The Fermi level less the substrate's valence edge.", "work_of_separation_J_per_m2": "The energy to part the interface into two relaxed slabs, with the film still strained.", "shortest_distance_across_A": "The shortest distance between an atom of the substrate and one of the film.", "interface_dipole_eV": "How far joining raises the film's levels against the substrate's, from where a common vacuum level puts them."}, "search": ["the learned potential PET-MAD, with D3's dispersion, relaxed 32 placings, and has a work of separation of 3.49 J/m² for this one", "GeTe ends, before relaxing and in one cell of its face, in GeTe, GeTe at 2.1 Å", "the potential has no spin, and was given Ni in place of Co", "in the search, ferromagnetic Co kept its bulk's structure throughout"], "other_endings": [], "bonding": "shortest distance across 2.30 Å (Co–Ge, the film's atom first); contacts within 1.17 times their covalent radii and 0.7 Å of both atoms' shortest: Co–Ge 19.3 per nm² at 2.30–2.54 Å, Co–Te 19.3 per nm² at 2.50–2.93 Å", "structure": {"cell_A": [[4.32, 0.0, 0.0], [0.281, 6.002, 0.0], [0.0, 0.0, 48.0]], "symbols": "Ge Te Ge Te Ge Te Ge Te Ge Te Ge Te Ge Te Ge Te Ge Te Ge Te Ge Te Co Co Co Co Co Co Co Co Co Co Co Co Co Co Co Co Co Co Co Co Co Co Co Co Co Co Co Co Co Co", "substrate_atoms": 22, "positions_from_the_learned_potential_A": [[4.02, 0.07, 7.37], [4.1, 2.76, 7.1], [2.08, 2.94, 8.98], [2.08, 5.78, 9.18], [4.23, 0.08, 11.45], [4.14, 2.79, 11.37], [2.28, 2.99, 13.43], [2.13, 5.79, 13.43], [4.58, 5.99, 15.52], [4.15, 2.79, 15.52], [2.28, 2.99, 17.61], [2.13, 5.79, 17.61], [4.58, 5.99, 19.7], [4.15, 2.79, 19.7], [2.28, 2.99, 21.79], [2.13, 5.79, 21.79], [4.5, 5.94, 23.94], [4.16, 2.78, 23.97], [2.23, 3.03, 25.96], [2.17, 5.77, 25.89], [1.49, 5.88, 28.64], [4.04, 3.45, 28.29], [4.17, 3.68, 40.9], [2.01, 3.68, 39.66], [4.17, 3.68, 38.42], [2.01, 3.68, 37.18], [4.17, 3.68, 35.94], [2.01, 3.68, 34.7], [4.17, 3.68, 33.46], [2.01, 3.68, 32.22], [4.17, 3.68, 30.97], [2.01, 3.68, 29.73], [1.38, 5.68, 40.9], [3.54, 5.68, 39.66], [1.38, 5.68, 38.42], [3.54, 5.68, 37.18], [1.38, 5.68, 35.94], [3.54, 5.68, 34.7], [1.38, 5.68, 33.46], [3.54, 5.68, 32.22], [1.38, 5.68, 30.97], [3.54, 5.68, 29.73], [2.63, 1.68, 40.9], [0.47, 1.68, 39.66], [2.63, 1.68, 38.42], [0.47, 1.68, 37.18], [2.63, 1.68, 35.94], [0.47, 1.68, 34.7], [2.63, 1.68, 33.46], [0.47, 1.68, 32.22], [2.63, 1.68, 30.97], [0.47, 1.68, 29.73]], "relaxed_positions_A": [[4.02, 0.07, 7.37], [4.1, 2.76, 7.1], [2.08, 2.94, 8.98], [2.08, 5.78, 9.18], [4.23, 0.08, 11.45], [4.14, 2.79, 11.37], [2.28, 2.99, 13.43], [2.13, 5.79, 13.43], [4.58, 5.99, 15.52], [4.15, 2.79, 15.52], [2.28, 2.99, 17.61], [2.13, 5.79, 17.61], [4.58, 5.99, 19.7], [4.15, 2.79, 19.7], [2.28, 2.99, 21.79], [2.13, 5.79, 21.79], [4.51, 5.98, 23.88], [4.17, 2.81, 23.9], [2.22, 3.08, 25.87], [2.15, 5.84, 25.86], [1.52, 5.92, 28.59], [4.08, 3.4, 28.13], [4.16, 3.67, 40.96], [2.0, 3.67, 39.72], [4.16, 3.67, 38.48], [2.0, 3.67, 37.24], [4.16, 3.67, 35.99], [2.0, 3.66, 34.73], [4.15, 3.67, 33.49], [1.99, 3.65, 32.25], [4.14, 3.66, 31.05], [1.98, 3.7, 29.74], [1.38, 5.67, 40.96], [3.54, 5.67, 39.72], [1.38, 5.67, 38.48], [3.54, 5.67, 37.24], [1.38, 5.67, 35.99], [3.54, 5.67, 34.73], [1.38, 5.66, 33.5], [3.55, 5.67, 32.24], [1.41, 5.68, 31.06], [3.62, 5.6, 29.71], [2.63, 1.67, 40.96], [0.47, 1.67, 39.72], [2.63, 1.67, 38.48], [0.47, 1.67, 37.24], [2.63, 1.67, 35.99], [0.47, 1.67, 34.73], [2.63, 1.66, 33.48], [0.46, 1.66, 32.27], [2.6, 1.65, 30.96], [0.42, 1.68, 29.83]], "largest_force_eV_per_A": 0.041}, "notes_on_the_results": {"warnings": ["The joined cell has rearranged, moving an atom of Ge in GeTe by 1.4 Å, and another search could end elsewhere.", "The comparison with measurements had no search of the whole zone, and took every spin–orbit shift from r²SCAN, so it doesn't test how the edges of GeTe are found here."]}, "run_times": ["structure search with the learned potential PET-MAD and D3 (52 atoms): 92 s on 16 vCPUs (AMD EPYC).", "r²SCAN+rVV10 potentials and edges of a bulk crystal in our DFT code (2 atoms): 11 s on 16 vCPUs (AMD EPYC).", "HSE06 band edges of a bulk crystal in our DFT code (2 atoms): 11 s on 16 vCPUs (AMD EPYC).", "r²SCAN+rVV10 relaxation of a slab in our DFT code, 3 runs (22 to 52 atoms): 51 to 1,197 s each on 16 vCPUs (AMD EPYC, Intel Xeon).", "r²SCAN+rVV10 single point of a slab in our DFT code, 3 runs (22 to 52 atoms): 46 to 973 s each on 16 vCPUs (AMD EPYC).", "HSE06 band edges of GeTe, at listed points and over the zone, in our DFT code (2 atoms): 11 s on 16 vCPUs (AMD EPYC).", "HSE06 band edges of GeTe over the zone, without and with spin–orbit coupling, each started from r²SCAN, in our DFT code (2 atoms): 110 s on 16 vCPUs (Intel Xeon)."]}